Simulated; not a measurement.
{"property": "local vibrational modes of a defect", "host": "α-quartz SiO₂", "formula": "SiO2", "defect": "C on a site of O paired with an interstitial K", "symbol": "C_O–K_i", "charge": "0", "space_group_of_the_host": "P3_221", "series": ["Local modes of C on a site of O paired with another defect, in α-quartz SiO₂", "Local modes of C_O–K_i in α-quartz SiO₂, by charge", "Local modes of C_O–K_i(0) across hosts"], "method": "Every value is calculated by DFT, and not measured, in the plane-wave PAW program VASP 6.6.1, and is in the meta-GGA r²SCAN unless it's under another method's name. The cell has 72 sites, on the lattice of r²SCAN in our DFT code, with one mean-value k-point, a cutoff of 500 eV and the PAW files C_GW_new, K_sv_GW, O_GW_new and Si. Each run began with a rough one in PBEsol. The form and spin that it starts from were the lowest at this charge in HSE06, in a search of many sites, shapes and spins in our DFT code, on an earlier build, in which this charge is stable for some Fermi levels. That leaves out states whose carrier spreads into the host's bands. Such a search misses a lower form in about 4% of cases. r²SCAN relaxed that start, and moved the light atom (C#1) by ±0.02 Å along three axes. The other force constants began as the perfect supercell's in r²SCAN, with guessed springs for new bonds. Those that a local mode needs were then calculated, by further moves along it, until at least 95% of it lay along calculated moves. That analysis is by our own code. To compare methods, the screened hybrid HSE06 and the GGAs PBEsol and RPBE were each set to relax the defect in that cell, and to move it there along the highest of those modes, up to three (only the highest of a degenerate set), allowing for a small change in their shape. All keep that one lattice. Each method's own would change its values. There is no dispersion term, spin–orbit coupling, temperature or zero-point expansion of the lattice.", "lab_check": "For modes of heavier atoms, r²SCAN passed a check against 45 measured lines in semiconductors, with none in an oxide. It found no mode for one. Its harmonic values of the rest were 2.0% off on average and 9% at worst, and its changes between defects in one host were 8% off, with the right sign in 269 of the 270 that were over 3%. HSE06 was about 2% off, and PBEsol and RPBE 3 to 4% too low. Over both H and heavier atoms, 45 isotope shifts were 4.6% off. Most of the measured lines were read in abstracts, reviews and tables, and no mode in a gap of the host's bands was among them.", "known_error": "In 95 defects in oxides, nitrides and other crystals with wide gaps, a cell of about twice this size changed local modes by 0.5% on average and 2.6% at most, but for one that relaxed otherwise. A 2×2×2 k-mesh changed those of about 120 defects by 0.2% on average and 3% at most. Harder PAW files at 950 eV changed 115 defects' modes by 0.5% on average and 7% at most. Moving every atom changed three defects' by at most 0.2%. A mode near a band's edge can count as local in one cell and not in another, and one can be missed if it's weakly localised, above all in a gap, or if it lies mostly on a displaced neighbour. Under 1,000 cm⁻¹ HSE06's values, which come from its forces, are now and then rough. ", "definitions": "A local mode here lies outside the perfect crystal's phonon bands (over 1% above their top, or in a gap and 2.5% clear of them), and has at least 30% of its kinetic energy on the light atoms and their neighbours. The defect's other atoms may have modes of their own, which are given apart, and only where they were calculated and lie over 2% above the bands. The point group is that of the atoms within about 3 Å of the defect, to 0.05 Å. Modes that it makes degenerate are given as one, at their mean, since the cell's shape and its k-points can split them, and can lower the point group too. Wavenumbers are harmonic unless they're called anharmonic, and are for each element's commonest isotope. Whether a mode shows in infrared absorption or Raman scattering isn't calculated. A light atom's force constants and own wavenumbers are with every other atom held, along its three principal axes, and aren't lines of a spectrum. Its quartiles are those of the wavenumbers among which its kinetic energy along that axis is shared once all atoms move. Inside the host's bands these are rough, since they rest mostly on the perfect crystal's force constants, and are no sharp lines. A small v is a vacancy.", "structure_in_r²SCAN": {"shape": "One Si lies between the sites, with 3 O at 1.61 to 1.65 Å and 1 C at 1.84 Å. One O lies between the sites, with 2 Si at 1.60 to 1.85 Å and 1 K at 2.47 Å. One C lies 0.37 Å from a 2-fold site of O, with 3 Si at 1.82 to 1.84 Å. One K lies between the sites, with 8 O at 2.47 to 3.06 Å and 1 Si at 2.98 Å. A 4-fold site of Si is empty, 1.41 Å from the Si, 2.62 Å from the O and 3.24 Å from the C. A 2-fold site of O is empty, 3.02 Å from the Si, 1.45 Å from the O and 4.85 Å from the C. The two empty sites are 1.62 Å apart. Of the host's other atoms, these have drawn together: Si–Si from 3.06 to 2.47 Å.", "point_group": "C1", "atoms_Å": {"C#1": "0.000 0.000 0.000", "Si#2": "0.593 -1.643 0.524", "Si#3": "0.332 1.309 1.248", "Si#4": "-1.015 0.443 -1.469", "O#5": "1.473 3.241 4.434", "O#6": "3.143 4.485 5.484", "Si#7": "2.002 4.754 4.377"}, "largest_force_left_eV/Å": 0.007}, "electrons_in_r²SCAN": {"net_spin_μB": 1, "moments_in_the_atoms'_spheres_μB": {"C#1": 0.45}, "least_gap_within_one_spin_at_the_k_point_eV": 2.22, "energies_of_other_net_spins_above_it_unrelaxed_eV": {"3 μB": 6.57}}, "top_of_the_host's_phonon_bands_in_r²SCAN": "1226 cm⁻¹, from the force constants of a perfect cell of 144 sites. Those lack the long-range field of the longest longitudinal optical waves, which may lie higher, or in a gap. Without that field a gap among the optical bands can also close, and a mode in it then isn't listed.", "local_modes": [{"r²SCAN_wavenumber_cm⁻¹": 982, "degeneracy": 1, "lies": "in the gap between the host's phonon bands, from 861 to 1062 cm⁻¹", "shares_of_its_kinetic_energy": {"C#1": 0.75, "Si#2": 0.1, "Si#4": 0.07}, "moves_for_a_longest_of_1": {"C#1": "-0.48 0.66 -0.57", "Si#2": "0.11 -0.17 0.13", "Si#3": "0.03 -0.04 0.05", "Si#4": "0.10 -0.08 0.15", "O#5": "0.02 0.06 0.00", "O#6": "-0.06 0.00 -0.06", "Si#7": "0.00 -0.01 0.05"}, "changes_of_bonds_with_those_moves": {"C#1–Si#2": 1.14, "C#1–Si#4": -1.08}, "direction_of_C#1's_move": "55° from the c axis", "isotopes_in_r²SCAN": [{"change": "¹³C in place of ¹²C at C#1", "wavenumber_cm⁻¹": 953, "shift_cm⁻¹": -29.0}], "by_method_cm⁻¹": {"r²SCAN": 982, "HSE06": 994, "PBEsol": 971, "RPBE": 971}, "methods'_range_as_%_of_their_mean": 2.4}, {"r²SCAN_wavenumber_cm⁻¹": 909, "degeneracy": 1, "lies": "in the gap between the host's phonon bands, from 861 to 1062 cm⁻¹, but so near them that the longest longitudinal optical waves, which the cell lacks, may reach it", "shares_of_its_kinetic_energy": {"C#1": 0.67, "Si#3": 0.14, "Si#2": 0.04, "Si#4": 0.04}, "moves_for_a_longest_of_1": {"C#1": "-0.20 -0.73 -0.65", "Si#2": "0.00 0.16 0.05", "Si#3": "0.05 0.23 0.19", "Si#4": "0.09 0.05 0.13", "O#5": "-0.04 -0.07 0.01", "Si#7": "0.05 0.01 -0.05"}, "changes_of_bonds_with_those_moves": {"C#1–Si#2": -0.53, "C#1–Si#3": 1.3, "C#1–Si#4": -0.6}, "direction_of_C#1's_move": "49° from the c axis", "isotopes_in_r²SCAN": [{"change": "¹³C in place of ¹²C at C#1", "wavenumber_cm⁻¹": 886, "shift_cm⁻¹": -23.1}, {"change": "³⁰Si in place of ²⁸Si at Si#3", "wavenumber_cm⁻¹": 905, "shift_cm⁻¹": -4.2}], "by_method_cm⁻¹": {"r²SCAN": 909, "HSE06": 919, "PBEsol": 901, "RPBE": 901}, "methods'_range_as_%_of_their_mean": 2.0}], "light_atoms_in_r²SCAN": [{"atom": "C#1", "neighbours_Å": {"Si#2": 1.823, "Si#3": 1.838, "Si#4": 1.84}, "principal_axes": [{"axis": "-0.48 0.66 -0.58", "force_constant_eV/Å²": 36.6, "own_wavenumber_cm⁻¹": 910, "quartiles_cm⁻¹": [980, 980, 980]}, {"axis": "-0.20 -0.73 -0.66", "force_constant_eV/Å²": 29.7, "own_wavenumber_cm⁻¹": 820, "quartiles_cm⁻¹": [740, 910, 910]}, {"axis": "0.85 0.20 -0.48", "force_constant_eV/Å²": 8.72, "own_wavenumber_cm⁻¹": 445, "quartiles_cm⁻¹": [350, 480, 490]}]}], "bonds_by_method_Å": {"mean from C#1 to Si#2, Si#3 and Si#4": {"r²SCAN": 1.834, "HSE06": 1.833, "PBEsol": 1.833, "RPBE": 1.836}}, "host_crystal": {"primitive_cell_Å": ["4.9192 0.0000 0.0000", "-2.4596 4.2602 0.0000", "0.0000 0.0000 5.4160"], "supercell_matrices": {"72 sites": [[-1, -2, -1], [1, 2, -1], [2, 0, -1]]}}, "run_times": ["r²SCAN relaxation, force constants and local modes, in VASP, in the small cell (73 atoms): 3,453 s on 16 vCPUs (AMD EPYC).", "HSE06 relaxation and displacements, in VASP, in the small cell (73 atoms): 5,302 s on 32 vCPUs (AMD EPYC).", "PBEsol relaxation and displacements, in VASP, in the small cell (73 atoms): 689 s on 16 vCPUs (AMD EPYC).", "RPBE relaxation and displacements, in VASP, in the small cell (73 atoms): 1,089 s on 16 vCPUs (AMD EPYC).", "r²SCAN single point at another spin, in VASP, in the small cell (73 atoms): 180 s on 16 vCPUs (AMD EPYC)."]}